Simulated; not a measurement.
{"reaction": "Ta(CH3)3Cl2 + CH3OH → Ta(CH3O)(CH3)3Cl + HCl", "what": "Protolysis in the gas: the CH3O of CH3OH takes the place of Cl on Ta, and that leaves with its H.", "about": "One reaction of two uncharged molecules in the gas. The first is a precursor for atomic layer or chemical vapour deposition, a fragment of one or the product of its earlier exchanges, and the other a co-reactant, etchant, by-product or radical that it may meet. Such reactions run where doses overlap, and are only analogues of those on a surface. The reaction was listed by rule, so the same pair may react faster in another way, and its molecules may never have been made. Each is taken as a monomer, though some, such as BH3 and many of Al's, dimerise. Formulas show which atoms are joined, and no multiple bonds.", "method": {"program": "PySCF 2.15.1, in Gaussian basis sets with density fitting. Elements beyond Kr have scalar-relativistic core potentials, and lighter ones no relativity.", "search": "The learned potential OrbMol-v2 searched each molecule's shapes, conformers and spins. It sought the path from random guesses with the bonds half made, and by drawing the free molecules together, and followed each saddle down on both sides. Isomers of one complex are taken to interconvert freely.", "structures": "The lowest few forms of each molecule and the lowest path's saddles were relaxed in ωB97X-D3(BJ), in def2-TZVP with def2-SVP on C and H. So were that path's intermediates, and the reactants' complex and the deepest one where the potential binds them by over 34 kJ/mol, in one whole spin. That functional also gave the harmonic vibrations (by finite differences), the dipoles, the Mayer bond orders and the Hirshfeld charges, whose free atoms are spherical, spin-restricted Hartree–Fock ones.", "energies": "Single points on those structures in def2-TZVPD, with no counterpoise correction. ωB97M-V is the main method, and each molecule has the spin that is lowest in it. Open shells are unrestricted, and so is a singlet saddle, pair's complex or molecule with a partly filled d shell, where ωB97X-D3(BJ) finds that lower. Those states were tested for stability only in that functional, from which the others start. The d⁰ molecules of Cr, Ru and Os were tested too, unless a doubt says otherwise, but are taken as open shells only where all four functionals prefer that by 8 kJ/mol or more, since exact exchange favours it. Other singlet molecules are restricted and untested. r²SCAN has no exact exchange, and usually puts barriers too low. Spin–orbit coupling is left out, but for the levels of free O, OH and halogen atoms, which are from separate first-order PBE0 runs in our DFT code.", "CCSD(T)": "On restricted Hartree–Fock orbitals with a frozen core, in def2-TZVPP, plus MP2's change on going to def2-QZVPP. It isn't extrapolated to a complete basis. Transition metals' outer s and p shells, and the d shells of Ga to Br and In to I, are correlated in these valence bases with no counterpoise correction, which overbinds their saddles and complexes (by up to 26 kJ/mol, or 39%, in a few tests in MP2).", "thermal_terms": "Ideal gases at 1 bar, of rigid rotors with unscaled harmonic vibrations, each in one conformer. The entropy of modes under about 100 cm⁻¹ is damped by Grimme's formula. All the methods share these terms.", "rates": "Transition-state theory from the free reactants over each saddle, with Eckart's tunnelling. That is in series with their meeting, as hard spheres 5 Å across, and with the products' parting, by detailed balance with such a meeting (or for a single product, with its falling apart at kT/h). They're forward rates, in the limit of high pressure, with any complex in a steady state. An error of 10 kJ/mol changes one eightfold at 300 °C. The shared entropies' error can be tenfold too, and isn't in the spread."}, "known_errors": ["Against measurements on small molecules, ωB97M-V missed three of our five marks. Its reaction enthalpies are off by 7 kJ/mol on average (8%) in 27 cases with no transition metal, which passed, and by 20 (24%) in 14 with one, which missed. Its 16 rates of abstraction are off threefold on average, which passed. Its 12 other rates are off twentyfold, and their changes between like cases by 106%, which missed. The worst are its only two of transition metals: Ti(NMe2)4 with NH3 is ten million times too slow, for no known reason, and Fe(CO)4 with H2, which changes spin, 20,000 times too fast. Its 20 activation energies are off by 7 kJ/mol (42%), which missed. In that order CCSD(T), which lacks that Ti case, is off by 6%, 16%, elevenfold, eightfold and 21%. Four more cases have no calculated rate. Nearly all the rates are of silanes and germanes, and none is of Mo, W, Ru, Rh or Ir, nor of an exchange between centres, a silylation, an addition to an oxo or a transfer of O.", "In 47 random cases with a rate, most of them small, a separate search from other random starts gave one over ten times higher in 1 (2%), by 300,000 times, and over ten times lower in 2.", "DFT refines only the potential's lowest saddle for a stage, unless that fails. "], "molecules": {"Ta(CH3)3Cl2": {"spin": "singlet", "reacting_bonds": ["Ta–Cl 2.33 Å, order 1.11"], "charges_e": ["Ta +0.68"], "dipole_D": 0.05, "symmetry_number": 6}, "CH3OH": {"spin": "singlet", "reacting_bonds": ["H–O 0.96 Å, order 0.98"], "dipole_D": 1.78, "symmetry_number": 1}, "Ta(CH3O)(CH3)3Cl": {"spin": "singlet", "reacting_bonds": ["Ta–O 1.85 Å, order 1.20"], "charges_e": ["Ta +0.71"], "dipole_D": 4.39, "symmetry_number": 3}, "HCl": {"spin": "singlet", "reacting_bonds": ["H–Cl 1.28 Å, order 0.99"], "dipole_D": 1.26, "symmetry_number": 1}}, "reaction_enthalpy_at_298_K_kJ_mol": {"ωB97M-V": -16.3, "PW6B95-D3(BJ)": -14.0, "PBE0-D3(BJ)": -11.3, "r²SCAN-D4": -16.2, "CCSD(T)": -21.4, "range": "10.1 kJ/mol, 64% of their mean size", "signs": "agree"}, "of_which_zero_point_kJ_mol": -9.7, "reaction_entropy_at_298_K_J_mol_K": -10.6, "ωB97M-V_reaction_free_energy_at_1_bar_kJ_mol": {"100 °C": -12.1, "200 °C": -10.8, "300 °C": -9.6, "400 °C": -8.5}, "paths": [{"whole_spin": "singlet", "tries": 128, "path": "The lowest found. A lower one may exist.", "stages": [{"imaginary_mode_cm-1": "703i", "enthalpy_over_the_free_reactants_at_298_K_kJ_mol": {"ωB97M-V": 17.0, "PW6B95-D3(BJ)": 20.4, "PBE0-D3(BJ)": 15.9, "r²SCAN-D4": 7.0, "CCSD(T)": 16.0, "range": "13.4 kJ/mol, 88% of their mean size", "signs": "agree"}, "of_which_zero_point_kJ_mol": -6.2, "entropy_at_298_K_J_mol_K": -160.8, "parting": ["Ta–Cl 2.97 Å, order 0.34", "H–O 1.25 Å, order 0.35"], "forming": ["Ta–O 2.02 Å, order 0.73", "H–Cl 1.50 Å, order 0.59"], "charge_on_the_first_reactants_atoms_e": -0.09, "structure_Å": "Ta 0.00 0.00 0.00; C 2.03 -0.07 0.71; H 2.64 0.76 0.34; H 2.53 -1.01 0.45; H 1.96 -0.02 1.82; C -1.37 1.05 1.29; H -1.99 1.74 0.69; H -2.04 0.38 1.84; H -0.79 1.64 2.02; C -0.99 -0.94 -1.64; H -1.10 -0.23 -2.49; H -0.49 -1.84 -2.01; H -2.00 -1.21 -1.26; Cl 1.75 0.34 -2.37; Cl -0.36 -1.90 1.28; C 0.29 3.23 -0.39; H -0.58 3.47 0.22; H 1.21 3.45 0.18; H 0.28 3.85 -1.30; O 0.26 1.86 -0.75; H 1.04 1.44 -1.64"}], "lowest_complexes_found": [{"what": "the reactants' complex", "enthalpy_over_the_free_reactants_at_298_K_kJ_mol": {"ωB97M-V": -36.0, "PW6B95-D3(BJ)": -29.1, "PBE0-D3(BJ)": -25.6, "r²SCAN-D4": -29.8, "range": "10.4 kJ/mol, 35% of their mean size", "signs": "agree"}, "entropy_at_298_K_J_mol_K": -158.4, "parting": ["Ta–Cl 2.35 Å, order 1.08", "H–O 0.96 Å, order 0.94"], "forming": ["Ta–O 2.47 Å, order 0.23", "H–Cl 3.28 Å, order 0.00"], "charge_on_the_first_reactants_atoms_e": -0.18}]}], "rates": {"°C": [100, 200, 300, 400], "log10_rate_constant_cm3_per_molecule_and_s": {"ωB97M-V": [-17.0, -16.4, -15.9, -15.5], "PW6B95-D3(BJ)": [-17.5, -16.7, -16.2, -15.8], "PBE0-D3(BJ)": [-16.9, -16.2, -15.8, -15.4], "r²SCAN-D4": [-15.6, -15.3, -15.0, -14.7], "CCSD(T)": [-16.9, -16.3, -15.8, -15.4], "range": [1.9, 1.4, 1.2, 1.1]}, "ωB97M-V_log10_chance_per_collision": [-7.6, -7.0, -6.6, -6.2], "ωB97M-V_limited_at_300_°C_by": "a saddle", "ωB97M-V_tunnelling_factor_at_the_highest_saddle": [1.4, 1.2, 1.2, 1.1]}, "run_times": ["search over shapes, conformers and spins, with the learned potential OrbMol-v2, 4 runs (2 to 19 atoms): 10 to 89 s each on 4 vCPUs (AMD EPYC).", "ωB97X-D3(BJ) relaxations and vibrations, and single points in four functionals, in PySCF, 2 runs (15 to 19 atoms): 556 to 1,453 s each on 8 vCPUs (AMD EPYC).", "ωB97X-D3(BJ) relaxations and vibrations, and single points in four functionals, in PySCF, 2 runs (2 to 6 atoms): 8 to 31 s each on 4 vCPUs (AMD EPYC).", "search for a reaction's path, with the learned potential OrbMol-v2, 2 runs (21 atoms): 350 to 719 s each on 16 vCPUs (AMD EPYC, Intel Xeon).", "ωB97X-D3(BJ) saddle search and vibrations, and single points in four functionals, in PySCF (21 atoms): 1,572 s on 8 vCPUs (AMD EPYC).", "ωB97X-D3(BJ) relaxation of a complex, its vibrations, and single points in four functionals, in PySCF (21 atoms): 1,985 s on 8 vCPUs (AMD EPYC).", "CCSD(T) in a triple-zeta basis, and MP2 in that and a quadruple-zeta one, in PySCF, 2 runs (19 to 21 atoms): 3,593 to 6,541 s each on 32 vCPUs (AMD EPYC, Intel Xeon).", "CCSD(T) in a triple-zeta basis, and MP2 in that and a quadruple-zeta one, in PySCF (15 atoms): 2,307 s on 16 vCPUs (AMD EPYC).", "CCSD(T) in a triple-zeta basis, and MP2 in that and a quadruple-zeta one, in PySCF, 2 runs (2 to 6 atoms): 4 to 21 s each on 4 vCPUs (AMD EPYC)."]}